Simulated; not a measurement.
{"formula": "Fr3AgF6", "space_group": "C2/m", "property": "orbital make-up of the electronic states", "method": {"name": "r²SCAN, with Löwdin's projections of the states", "program": "our DFT code", "known_error": "In our tests on 61 crystals, our DFT code and VASP agreed within 0.05 eV on a centre and 1 point on a share nine times in ten, but another choice of orbitals often changes a share by 10 to 60% of itself, and typically moves a centre by 0.1 eV, or by 0.3 for an early metal's d and 0.7 for a metal's p."}, "notes": ["Our DFT code projects the states on free atoms' orbitals, made orthogonal by Löwdin's method, and our own script averages over energy, so counts and shares are approximate.", "A shell's centre is the mean energy of the middle 80% of its filled states, over all its element's atoms, and its marks are the means around their 10% and 90% points. Its count includes its share of the bonds, so a formally empty shell has one too.", "What a shell has below the lowest energy that is counted, as in the 2s bands of N, O and F, is left out, so its count can be short.", "Energies are from the valence-band top, and states are counted down to −12 eV. A shell may have gaps between its marks, so its centre is a mean and needn't be a level. Weight in a distant band can pull a mark far out, and the centre too.", "The shares of the highest filled and the lowest empty state are means over any states that are degenerate with them. Those within 0.3 eV can differ, since a flatter band nearby can outweigh that state.", "The rest of the states lies in shells that aren't named, such as most elements' outer s, or in no orbital, as between the atoms. Most metals' empty p shells aren't projected on, so their neighbours' counts and shares take in part of that weight.", "The values leave out spin–orbit coupling.", "The remaining notes are on the crystal's structure and ground state.", "Nearly all the compounds of Fr from which the hull is built are copies of like elements' compounds, so a missing competing phase is likelier than usual.", "r²SCAN can choose the wrong magnetic order, or give one to a crystal that really has none."], "caution": "The crystal's structure or ground state is in some doubt; see the notes after the results.", "structure": {"cell": {"a": 11.746, "b": 6.731, "c": 7.115, "beta": 123.66}, "sites": [["Fr", "2a", 0, 0, 0], ["Fr", "4i", 0.241, 0, 0.7347], ["Ag", "2d", 0, 0.5, 0.5], ["F", "4i", 0.2963, 0, 0.2248], ["F", "8j", 0.0446, 0.2812, 0.3426]], "relaxed_in": "r²SCAN", "starting_structure": "a guess, made by putting other elements into another crystal's structure, with its cell estimated from like compounds, by learned potentials and a fit to DFT's volumes"}, "values": {"filled_shells": {"Ag 4d": {"electrons_per_atom": 8.9, "centre_eV": -3.41, "lower_mark_eV": -5.4, "upper_mark_eV": -0.7}, "F 2p": {"electrons_per_atom": 5.7, "centre_eV": -2.12, "lower_mark_eV": -4.4, "upper_mark_eV": -1.1}}, "shares_within_0.3_eV_of_the_valence_band_top_percent": {"F 2p": 60, "Ag 4d": 36, "the rest": 5}, "shares_within_0.3_eV_of_the_conduction_band_bottom_percent": {"F 2p": 49, "Ag 4d": 47, "the rest": 4}, "shares_of_the_highest_filled_state_percent": {"F 2p": 60, "Ag 4d": 35, "the rest": 5}, "shares_of_the_lowest_empty_state_percent": {"F 2p": 49, "Ag 4d": 47, "the rest": 4}}, "ground_state": {"method": "r²SCAN", "program": "our DFT code", "energy_above_hull_meV_per_atom": 0, "magnetic_order": "antiferromagnetic"}, "notes_on_the_results": {"notes": ["The remaining notes are on the crystal's structure and ground state.", "The crystal's relaxation began in space group P2_1/c with 20 atoms in the primitive cell, and ended within 0.03 Å of the higher symmetry of space group C2/m.", "Without a U, the gap in r²SCAN of a compound with moments on an open d shell can be several times too narrow."]}, "run_times": {"this_property": ["Our DFT code, r²SCAN single point with density of states (40 atoms, 36 k-points, 225-point k-mesh for the density of states, spin-polarised): 16 min on 16 vCPUs (Intel Xeon)."]}}